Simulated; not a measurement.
{"title": "Ordered monolayers of R–C≡CH (R = phenyl) on bare Cu(100)", "method": "Plane-wave PAW DFT in VASP 6.6.1, at 0 K with no vibrations. rev-vdW-DF2 relaxed the structures, and r²SCAN+rVV10, optB88-vdW and BEEF-vdW are single points on those. The three vdW-DFs use VASP's recommended PAW datasets at 500 eV, and r²SCAN+rVV10 harder ones at 600 eV. The single points have real-space projectors, a dipole correction and on a metal a finer mesh of k-points than the relaxations. Smearing is Gaussian, of 0.15 eV on a metal and otherwise 0.03, and energies are extrapolated to none. At each density, rigid molecules with extended chains were packed from random starts, the learned potential PET-MAD-S with D3 relaxed and varied the best of those, and DFT relaxed the lowest few. The free molecule is the lowest of up to four conformers, with its chain extended.", "known_errors": "This kind of calculation missed our marks against measured monolayers, each of which was compared at its measured density, or else at the one with the lowest energy per molecule. For 33 layers the change of work function was off by 0.5 to 0.6 eV (69 to 87%, by the functional), mostly too negative, which is about as poor as guessing one value. Only 8 of those were measured from a clean face, and there rev-vdW-DF2 was off by 0.4 eV (56%). The tilts of 22 were off by 23° (109%), mostly too large. The thicknesses of 13 were off by 18%, and the densities of 18 by 19%, both mostly too small. The energies are unchecked. A second, harder search of 55 random layers found a packing over 0.1 eV lower for 3 of them, by up to 0.3 eV (16%). It moved their changes of work function, which depend strongly on the packing, by about 0.14 eV (12%) on average, and by up to 1.6 eV. Finer k-points moved 16 layers' energies by at most 0.02 eV (0.3% on average). The layer is a perfect crystal with at most three molecules in its cell, on a flat face. So small a cell can space the heads unevenly, which overstates a layer's crowding. A real layer has disordered chains, domains and pinholes, and may rebuild the face, as thiolates do on Cu, Ag and Au by binding adatoms. The search started from the stated form of the head, with acidic protons free to move, so another form may be lower. No barrier to forming the layer, or to its falling apart, was calculated. The energies leave out the entropy that a gas loses on binding, and any solvent, so they don't by themselves say which density forms. ", "face": {"name": "bare Cu(100)", "made": "The slab was cut from the bulk crystal, with 4 atomic layers. The lowest 2 are held at the bulk's places. It keeps the lattice constants of r²SCAN+rVV10, and was relaxed again in each layer's own cell."}, "molecule": {"formula": "C₈H₆", "smiles": "C#Cc1ccccc1", "R": "phenyl"}, "equation": "R–C≡CH → RCC* + ½ H₂", "notation": "* marks what is on the face, and a negative energy is downhill from the clean face and the gas. A tilt is from the face's normal, and the thickness runs from the clean face's highest atom to each molecule's highest, both other than H, and is averaged over the cell's molecules. The change of work function is that of the vacuum level over the face, against that under the slab.", "layers": [{"molecules_per_nm²": 5.26, "area_per_molecule_Å²": 19.0, "molecules_in_the_cell": 2, "k_points": "6×8", "energy_of_the_equation_per_molecule_eV": {"rev-vdW-DF2": -1.23, "r²SCAN+rVV10": -1.6, "optB88-vdW": -1.29, "BEEF-vdW": -0.56}, "energy_per_area_in_rev-vdW-DF2_eV_per_nm²": -6.5, "change_of_work_function_eV": {"rev-vdW-DF2": -1.66, "r²SCAN+rVV10": -1.71, "optB88-vdW": -1.66, "BEEF-vdW": -1.52}, "work_function_of_the_clean_slab_eV": {"rev-vdW-DF2": 4.81, "r²SCAN+rVV10": 4.67, "optB88-vdW": 4.83, "BEEF-vdW": 4.74}, "tilt_of_each_tail_degrees": [15, 15], "thickness_Å": 6.0, "each_molecule's_bonds_to_the_face_Å": ["C–Cu 1.97, C–Cu 2.08, C–Cu 2.08, C–Cu 2.12, C–Cu 2.17", "C–Cu 1.97, C–Cu 2.08, C–Cu 2.08, C–Cu 2.13, C–Cu 2.17"], "packings_relaxed_with_the_potential": 75, "DFT's_other_packings_above_it_eV_per_molecule": [0.02, 0.03]}, {"molecules_per_nm²": 4.51, "area_per_molecule_Å²": 22.2, "molecules_in_the_cell": 2, "k_points": "5×7", "energy_of_the_equation_per_molecule_eV": {"rev-vdW-DF2": -1.41, "r²SCAN+rVV10": -1.78, "optB88-vdW": -1.45, "BEEF-vdW": -0.78}, "energy_per_area_in_rev-vdW-DF2_eV_per_nm²": -6.4, "change_of_work_function_eV": {"rev-vdW-DF2": -1.59, "r²SCAN+rVV10": -1.63, "optB88-vdW": -1.57, "BEEF-vdW": -1.44}, "work_function_of_the_clean_slab_eV": {"rev-vdW-DF2": 4.81, "r²SCAN+rVV10": 4.65, "optB88-vdW": 4.83, "BEEF-vdW": 4.73}, "tilt_of_each_tail_degrees": [18, 31], "thickness_Å": 5.7, "each_molecule's_bonds_to_the_face_Å": ["C–Cu 1.97, C–Cu 2.07, C–Cu 2.10, C–Cu 2.13, C–Cu 2.17", "C–Cu 1.98, C–Cu 2.00, C–Cu 2.14, C–Cu 2.17, C–Cu 2.19, C–Cu 2.24"], "packings_relaxed_with_the_potential": 59, "DFT's_other_packings_above_it_eV_per_molecule": [0.0, 0.06]}, {"molecules_per_nm²": 3.94, "area_per_molecule_Å²": 25.4, "molecules_in_the_cell": 2, "k_points": "8×4", "energy_of_the_equation_per_molecule_eV": {"rev-vdW-DF2": -1.43, "r²SCAN+rVV10": -1.8, "optB88-vdW": -1.46, "BEEF-vdW": -0.85}, "energy_per_area_in_rev-vdW-DF2_eV_per_nm²": -5.6, "change_of_work_function_eV": {"rev-vdW-DF2": -1.35, "r²SCAN+rVV10": -1.37, "optB88-vdW": -1.32, "BEEF-vdW": -1.22}, "work_function_of_the_clean_slab_eV": {"rev-vdW-DF2": 4.84, "r²SCAN+rVV10": 4.69, "optB88-vdW": 4.86, "BEEF-vdW": 4.77}, "tilt_of_each_tail_degrees": [30, 31], "thickness_Å": 5.5, "each_molecule's_bonds_to_the_face_Å": ["C–Cu 1.97, C–Cu 2.02, C–Cu 2.12, C–Cu 2.15, C–Cu 2.21, C–Cu 2.31", "C–Cu 1.97, C–Cu 2.02, C–Cu 2.12, C–Cu 2.15, C–Cu 2.20, C–Cu 2.32"], "packings_relaxed_with_the_potential": 72, "DFT's_other_packings_above_it_eV_per_molecule": [0.01, 0.03]}], "between_the_densities": {"molecules_per_nm²_with_the_lowest_energy_per_molecule": {"rev-vdW-DF2": 3.94, "r²SCAN+rVV10": 3.94, "optB88-vdW": 3.94, "BEEF-vdW": 3.94}, "one_density_is_within_0.05_eV_of_the_lowest_in_every_method": true, "energy_of_each_added_molecule_eV": {"from 3.94 to 4.51 per nm²": {"rev-vdW-DF2": -1.3, "r²SCAN+rVV10": -1.7, "optB88-vdW": -1.4, "BEEF-vdW": -0.3}, "from 4.51 to 5.26 per nm²": {"rev-vdW-DF2": -0.2, "r²SCAN+rVV10": -0.5, "optB88-vdW": -0.3, "BEEF-vdW": 0.8}}, "note": "An added molecule's energy is a small difference between two layers, which magnifies their errors several times."}, "structure_of_one_layer": {"molecules_per_nm²": 4.51, "cell_Å": [[-7.552, 2.518, 0.0], [-2.518, -5.035, 0.0], [0.0, 0.0, 30.0]], "atoms_Å": ["Cu -6.29 -1.26 1.00 held", "Cu -5.04 0.00 2.78 held", "Cu -3.78 1.29 4.58", "Cu -5.03 -2.49 6.54", "Cu -6.29 1.26 1.00 held", "Cu -7.55 -2.52 2.78 held", "Cu -6.28 -1.26 4.68", "Cu -5.00 -0.01 6.50", "Cu -3.78 -1.26 1.00 held", "Cu -2.52 0.00 2.78 held", "Cu -3.77 -3.77 4.64", "Cu -2.53 -2.46 6.53", "Cu -3.78 1.26 1.00 held", "Cu -5.04 -2.52 2.78 held", "Cu -3.78 -1.30 4.66", "Cu -2.52 -0.01 6.44", "Cu -1.26 -1.26 1.00 held", "Cu 0.00 0.00 2.78 held", "Cu -8.80 -1.26 4.58", "Cu -7.51 0.01 6.48", "Cu -3.78 -3.78 1.00 held", "Cu -2.52 -2.52 2.78 held", "Cu -1.26 -1.23 4.65", "Cu -0.02 0.01 6.46", "Cu -8.81 -1.26 1.00 held", "Cu -7.55 0.00 2.78 held", "Cu -6.30 1.23 4.63", "Cu -7.62 -2.57 6.54", "C -3.82 1.15 7.56", "C -3.23 1.89 8.43", "C -2.91 2.27 9.77", "C -3.66 1.71 10.83", "C -3.32 1.99 12.15", "C -2.23 2.82 12.44", "C -1.50 3.40 11.40", "C -1.84 3.14 10.07", "H -4.49 1.04 10.59", "H -3.90 1.54 12.96", "H -1.96 3.02 13.48", "H -0.65 4.04 11.62", "H -1.27 3.58 9.25", "C -1.33 -3.90 7.56", "C -1.20 -2.81 8.24", "C -0.88 -2.14 9.47", "C -0.94 -0.74 9.62", "C -0.56 -0.15 10.82", "C -0.12 -0.93 11.89", "C -0.08 -2.33 11.76", "C -0.45 -2.93 10.56", "H -1.27 -0.13 8.78", "H -0.60 0.94 10.92", "H 0.18 -0.46 12.83", "H 0.27 -2.95 12.59", "H -0.42 -4.01 10.45"]}, "run_times": ["rev-vdW-DF2 relaxation of a molecule in VASP, with the learned potential PET-MAD-S choosing the steps (14 atoms): 182 s on 32 vCPUs (AMD EPYC).", "single points of a molecule in VASP, in rev-vdW-DF2, optB88-vdW, BEEF-vdW (14 atoms): 249 s on 32 vCPUs (AMD EPYC).", "single points of a molecule in VASP, in r²SCAN+rVV10 (14 atoms): 200 s on 32 vCPUs (AMD EPYC).", "rev-vdW-DF2 relaxation of a molecule in VASP, with the learned potential PET-MAD-S choosing the steps (2 atoms): 160 s on 8 vCPUs (AMD EPYC).", "single points of a molecule in VASP, in rev-vdW-DF2, optB88-vdW, BEEF-vdW (2 atoms): 206 s on 8 vCPUs (AMD EPYC).", "single points of a molecule in VASP, in r²SCAN+rVV10 (2 atoms): 183 s on 8 vCPUs (AMD EPYC).", "search over packings with the learned potential PET-MAD-S and D3, 3 runs (50 to 58 atoms): 322 to 399 s each on 32 vCPUs (AMD EPYC).", "rev-vdW-DF2 relaxation in VASP, with the learned potential PET-MAD-S choosing the steps, 12 runs (24 to 50 atoms): 678 to 1,520 s each on 16 vCPUs (AMD EPYC, Intel Xeon).", "single points in VASP, in rev-vdW-DF2, optB88-vdW, BEEF-vdW, 8 runs (24 to 50 atoms): 1,375 to 3,294 s each on 16 vCPUs (AMD EPYC).", "single points in VASP, in r²SCAN+rVV10, 6 runs (24 to 58 atoms): 1,006 to 2,006 s each on 32 vCPUs (AMD EPYC, Intel Xeon).", "single points in VASP, in rev-vdW-DF2, with spin (50 atoms): 828 s on 16 vCPUs (AMD EPYC).", "rev-vdW-DF2 relaxation in VASP, with the learned potential PET-MAD-S choosing the steps, 6 runs (54 to 58 atoms): 696 to 1,820 s each on 32 vCPUs (AMD EPYC).", "single points in VASP, in rev-vdW-DF2, optB88-vdW, BEEF-vdW, 4 runs (54 to 58 atoms): 1,793 to 1,921 s each on 32 vCPUs (AMD EPYC).", "single points in VASP, in rev-vdW-DF2, with spin, 2 runs (54 to 58 atoms): 494 to 538 s each on 32 vCPUs (AMD EPYC, Intel Xeon)."]}